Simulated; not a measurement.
{"material": "P-6m2 MoP(10-10) on P4/nmm NaMgAs(001)", "family": "metals on semiconductors and insulators", "design": {"substrate": "NaMgAs", "film": "MoP", "fit": 1}, "method": "One abrupt interface between two stoichiometric slabs in vacuum, at 0 K, with the film strained to the substrate. Indices are on the axes of each space group's standard setting. Each crystal was relaxed beforehand in r²SCAN+rVV10 in VASP. The learned potential PET-MAD ranked its faces and endings, and with D3 chose the arrangement, and but for magnetic metals and some other magnets set the film's thinning and inner displacements and each slab's far face, which DFT holds as they are. r²SCAN+rVV10 in our DFT code (PAW, 480 eV, dipole correction) relaxed up to 6 Å on each side of the interface, and the same atoms of each slab alone, for up to three pairs of endings. The values are those of the pair with the highest work of separation less the cost of its two cuts, which is the potential's less what the bare slabs gain in DFT. Band edges are those of the unstrained bulk crystals in HSE06, plus any spin–orbit shift from r²SCAN in VASP, lined up by the atoms' potentials in each slab's middle, and followed to the interface along any field there.", "check_against_measurements": {"summary": "The barriers were compared with published measurements on 249 pairs, whatever face was measured and with a pair's two barriers related by its measured gap, and were 0.45 eV off for electrons and 0.53 for holes (root mean square), with the largest misses on wide gaps. Their differences between two substrates under one metal beat predicting none, though for electrons only narrowly without the gaps of over 5 eV, but those between two metals on one substrate didn't: they were 0.44 eV off against 0.38, though 70% of those measured at 0.2 eV or more had the right sign. The works were compared with those of 62 pairs, mostly from liquid drops on ceramics or glass and then raised by 28% (the median by which the solid metals' calculated surface energies exceed their liquids' measured surface tensions), and were 0.76 J/m² too high on average, most of all on nitrides, SiC and diamond, and their differences were worse than predicting none (1.04 against 0.54 J/m²). The dipole is unchecked. Where two metals' barriers were calculated to differ by 0.65 eV or more, the measured difference was typically a third of that, so a ranking of metals is the calculation's, and may not hold in real contacts. The 25 electron barriers that were calculated at 0.6 eV or less, with 1.5 eV or more for holes, were 0.5 eV too low on average. About a fifth of the library was added after this comparison: most of its magnets, ordered alloys and semimetals, every crystal of over 24 atoms, and those with Pr, Nd or a noble gas. Eleven electron barriers with those metals, seven of them Cr's, were then 0.77 eV off, or 0.43 without Cr on BN, which was 2.2 eV too low. Three more were stopped unfinished.", "properties": {"electron barrier": {"bar": "missed, with an error in a change of substrate of 0.63 eV, against a bar of 0.40 and 1.31 for predicting no change", "least_change_taken_as_resolved": "0.65 eV"}, "hole barrier": {"bar": "missed, with an error in a change of substrate of 0.80 eV, against a bar of 0.40 and 1.71 for predicting no change", "least_change_taken_as_resolved": "0.8 eV"}}, "failed": {"a barrier's change between two metals on one substrate": "an error of 0.44 eV, against a bar of 0.40 and 0.38 for predicting no change", "work of separation": "an error in a change of 1.04 J/m², against a bar of 0.45 and 0.54 for predicting no change"}}, "known_limit": "Against measurements of liquid metals on crystals with a gap, this method's works of separation did worse than predicting no change. They are those of ideal, clean faces, and can be many times the measured ones, above all on diamond, SiC and nitrides.", "warnings": ["Nothing tests how far the two crystals would react in time, or whether this interface could be grown. Other faces, endings or oxygen contents can give very different values."], "caution": "Some of these results are doubtful; see the notes after them.", "substrate": {"formula": "NaMgAs", "space_group": "P4/nmm", "lattice_lengths_A": [4.365, 4.365, 7.084], "face": "(001)", "cells_in_the_ending": 1, "outer_planes_before_relaxing": "Na, As at 1.0 Å, Mg₂ at 2.6 Å", "on_the_relaxed_bare_face": "each element's outermost atom lies at a depth of 0.0 Å for Na, 0.9 Å for As and 2.5 Å for Mg", "hse06_gap_eV": 1.76, "r2scan_rvv10_gap_without_spin_orbit_coupling_eV": 1.73, "spin_orbit_coupling_included": true, "bare_ionisation_energy_eV": 3.2, "bare_electron_affinity_eV": 1.44}, "film": {"formula": "MoP", "space_group": "P-6m2", "lattice_lengths_A": [3.229, 3.229, 3.18], "face": "(10-10)", "cells_in_the_ending": 1, "outer_planes_before_relaxing": "P, Mo at 0.9 Å, P at 2.8 Å", "on_the_relaxed_bare_face": "each element's outermost atom lies at a depth of 0.0 Å for P and 1.1 Å for Mo", "note": "The lattice lengths are the unstrained crystal's, and the bare levels the strained film's.", "bare_work_function_eV": 5.41}, "fit": "2 cells of MoP(10-10) on 1 of NaMgAs(001), with [1-21-3] along [100], in 19.1 Å² and 38 atoms; the film is strained by −2.9% and −4.4% in the plane and +2.5% along its normal", "values": {"electron_barrier_eV": 1.67, "hole_barrier_eV": 0.08, "work_of_separation_J_per_m2": 0.69, "shortest_distance_across_A": 3.11, "interface_dipole_eV": 2.3}, "standard_errors": {"electron_barrier_eV": 0.2, "hole_barrier_eV": 0.2, "interface_dipole_eV": 0.2}, "definitions": {"electron_barrier_eV": "The substrate's conduction edge less the Fermi level.", "hole_barrier_eV": "The Fermi level less the substrate's valence edge.", "work_of_separation_J_per_m2": "The energy to part the interface into two relaxed slabs, with the film still strained.", "shortest_distance_across_A": "The shortest distance between an atom of the substrate and one of the film.", "interface_dipole_eV": "How far joining raises the film's levels against the substrate's, from where a common vacuum level puts them.", "standard_errors": "Rough allowances for tied endings, a field in a slab, charge in r²SCAN's bands or a semimetal's gap on the k-mesh. They aren't statistical, and leave out the method's own error."}, "search": ["the learned potential PET-MAD, with D3's dispersion, relaxed 32 placings, and has a work of separation of 1.09 J/m² for this one", "NaMgAs ends, before relaxing and in one cell of its face, in Na, As at 1.0 Å, Mg₂ at 2.6 Å", "MoP ends, before relaxing and in one cell of its face, in P, Mo at 0.9 Å, P at 2.8 Å"], "other_endings": [], "bonding": "shortest distance across 3.11 Å (P–Na, the film's atom first); contacts within 1.17 times their covalent radii and 0.7 Å of both atoms' shortest: P–Na 21.0 per nm² at 3.11–3.16 Å, Mo–Na 5.2 per nm² at 3.41 Å", "structure": {"cell_A": [[4.365, 0.0, 0.0], [0.0, 4.365, 0.0], [0.0, 0.0, 48.0]], "symbols": "Na As Mg Mg As Na Na As Mg Mg As Na Na As Mg Mg As Na Mo P Mo P Mo P Mo P Mo P Mo P Mo P Mo P Mo P Mo P", "substrate_atoms": 18, "positions_from_the_learned_potential_A": [[4.36, 2.19, 7.07], [2.17, 0.0, 7.99], [4.35, 4.36, 9.54], [2.17, 2.18, 9.55], [4.36, 2.18, 11.07], [2.18, 0.0, 12.09], [0.0, 2.18, 14.0], [2.18, 0.0, 15.04], [0.0, 0.0, 16.58], [2.18, 2.18, 16.58], [0.0, 2.18, 18.13], [2.18, 0.0, 19.17], [0.0, 2.18, 21.08], [2.18, 0.0, 22.03], [4.36, 0.0, 23.59], [2.18, 2.19, 23.59], [4.36, 2.19, 25.07], [2.19, 4.36, 26.31], [2.25, 4.32, 40.93], [0.07, 4.31, 40.13], [1.16, 1.04, 38.22], [3.34, 1.04, 37.24], [2.25, 4.32, 35.36], [0.06, 4.32, 34.38], [1.16, 1.05, 32.51], [3.34, 1.04, 31.52], [0.07, 2.14, 29.71], [0.06, 4.32, 28.56], [0.07, 2.13, 40.93], [2.25, 2.13, 40.13], [3.34, 3.23, 38.22], [1.16, 3.23, 37.24], [0.06, 2.14, 35.36], [2.25, 2.13, 34.38], [3.34, 3.23, 32.51], [1.16, 3.23, 31.52], [2.25, 4.32, 29.7], [2.25, 2.14, 28.56]], "relaxed_positions_A": [[4.36, 2.19, 7.07], [2.17, 0.0, 7.99], [4.35, 4.36, 9.54], [2.17, 2.18, 9.55], [4.36, 2.18, 11.07], [2.18, 0.0, 12.09], [0.0, 2.18, 14.0], [2.18, 0.0, 15.04], [0.0, 0.0, 16.58], [2.18, 2.18, 16.58], [0.0, 2.18, 18.13], [2.18, 0.0, 19.17], [0.0, 2.18, 21.08], [2.18, -0.0, 22.08], [4.37, -0.0, 23.64], [2.18, 2.18, 23.64], [4.37, 2.18, 25.15], [2.2, 4.35, 26.32], [2.24, 4.32, 41.01], [0.06, 4.32, 40.2], [1.15, 1.05, 38.3], [3.33, 1.05, 37.31], [2.24, 4.32, 35.44], [0.06, 4.32, 34.45], [1.15, 1.05, 32.58], [3.33, 1.05, 31.57], [0.06, 2.14, 29.74], [0.05, 4.32, 28.57], [0.06, 2.14, 41.01], [2.24, 2.14, 40.2], [3.33, 3.23, 38.3], [1.15, 3.23, 37.31], [0.06, 2.14, 35.44], [2.24, 2.14, 34.45], [3.33, 3.23, 32.58], [1.15, 3.23, 31.57], [2.24, 4.32, 29.73], [2.24, 2.14, 28.57]], "largest_force_eV_per_A": 0.03}, "notes_on_the_results": {"warnings": ["The Fermi level has reached r²SCAN's own valence band, whose carriers hold it back, so the barriers are less sure. The edges are read just behind the relaxed atoms."]}, "run_times": ["structure search with the learned potential PET-MAD and D3 (38 atoms): 75 s on 16 vCPUs (AMD EPYC).", "r²SCAN+rVV10 potentials and edges of a bulk crystal in our DFT code (6 atoms): 4 s on 16 vCPUs (AMD EPYC).", "HSE06 band edges of a bulk crystal in our DFT code (6 atoms): 12 s on 16 vCPUs (AMD EPYC).", "r²SCAN+rVV10 relaxation of a slab in our DFT code, 3 runs (18 to 38 atoms): 29 to 172 s each on 16 vCPUs (AMD EPYC, Intel Xeon).", "r²SCAN+rVV10 single point of a slab in our DFT code, 3 runs (18 to 38 atoms): 22 to 194 s each on 16 vCPUs (AMD EPYC, Intel Xeon)."]}